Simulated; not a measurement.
{"formula": "Fr3(SO4)2", "space_group": "C2/m", "property": "Bader charges", "method": {"name": "r²SCAN, with Bader's analysis of the density", "program": "our DFT code", "known_error": "In our tests on over 100 crystals, our DFT code's and VASP's mean charges of an element differed by 0.01 e in the median, and by about 0.3 e at most, in perchlorates, where our DFT code's match a calculation with all the electrons."}, "notes": ["Sites are numbered by element in the order of the structure's list, and are given only where an element's atoms differ by 0.05 e or more.", "A Bader charge is not an oxidation state: in a salt it's usually smaller, and in an alloy it also counts how the atoms share the space.", "Our own script averages the atoms' charges, and gives any maximum of the density on a bond between two like atoms of a non-metal or metalloid to those atoms.", "The values leave out spin–orbit coupling.", "The remaining notes are on the crystal's structure and ground state.", "Nearly all the compounds of Fr from which the hull is built are copies of like elements' compounds, so a missing competing phase is likelier than usual.", "By the formula's charges, its anions' p bands have holes, which r²SCAN tends to spread too far. A real crystal would probably trap those, on single anions or between two, and so have a wider gap.", "r²SCAN can choose the wrong magnetic order, or give one to a crystal that really has none."], "caution": "The crystal's structure or ground state is in some doubt; see the notes after the results.", "structure": {"cell": {"a": 11.304, "b": 6.179, "c": 8.709, "beta": 116.24}, "sites": [["Fr", "2a", 0, 0, 0], ["Fr", "4i", 0.2004, 0, 0.6323], ["S", "4i", 0.4344, 0, 0.2301], ["O", "4i", 0.3123, 0, 0.2542], ["O", "4i", 0.388, 0, 0.04], ["O", "8j", -0.0126, 0.3035, 0.6955]], "relaxed_in": "r²SCAN", "starting_structure": "a guess, made by putting other elements into another crystal's structure, with its cell estimated from like compounds, by learned potentials and a fit to DFT's volumes"}, "values": {"mean_charges_e": {"Fr": 0.93, "S": 4.06, "O": -1.36}, "charges_of_unlike_sites_e": {"O1": -1.33, "O2": -1.26, "O3": -1.43}, "mean_basin_volumes_Å3": {"Fr": 40.1, "S": 3.6, "O": 18.0}}, "ground_state": {"method": "r²SCAN", "program": "our DFT code", "energy_above_hull_meV_per_atom": 51, "magnetic_order": "ferromagnetic", "kind_of_order_is_decided_in_this_method": false}, "notes_on_the_results": {"notes": ["The remaining notes are on the crystal's structure and ground state.", "The crystal's relaxation moved far from the starting structure.", "The magnetic order is undecided, since the lowest states are too close to rank with confidence."]}, "run_times": {"this_property": ["Our DFT code, r²SCAN single point with Bader charges (13 atoms, 384 k-points, spin-polarised): 55 s on 16 vCPUs (Intel Xeon)."]}}